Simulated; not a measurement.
{"material": "P-4m2 CdZnTe₂(001) [zincblende (100)] on Fm-3m BaO(100)", "family": "junctions of semiconductors and insulators", "design": {"substrate": "BaO", "film": "CdZnTe2", "fit": 1}, "method": "One abrupt interface between two stoichiometric slabs in vacuum, at 0 K, with the film strained to the substrate. Indices are on the axes of each space group's standard setting. Each crystal was relaxed beforehand in r²SCAN+rVV10 in VASP. The learned potential PET-MAD ranked its faces and endings, and with D3 chose the arrangement, and but for magnetic metals and some other magnets set the film's thinning and inner displacements and each slab's far face, which DFT holds as they are. r²SCAN+rVV10 in our DFT code (PAW, 480 eV, dipole correction) relaxed up to 6 Å on each side of the interface, and the same atoms of each slab alone, for up to three pairs of endings. The values are those of the pair with the highest work of separation less the cost of its two cuts, which is the potential's less what the bare slabs gain in DFT. Band edges are those of the unstrained bulk crystals in HSE06, plus any spin–orbit shift from r²SCAN in VASP, lined up by the atoms' potentials in each slab's middle, and followed to the interface along any field there.", "check_against_measurements": {"summary": "The valence offsets were compared with published measurements on 103 pairs, whatever face was measured, and the conduction offsets on 40, many of them derived from measured gaps. They were 0.91 and 0.93 eV off (root mean square). Half of the valence offsets were within 0.38 eV, but 19 missed by over 1 eV, and the worst by 3.9 eV. Sorted afterwards, those with a face that is said to be made neutral by a partly filled plane, or with a warning of a field, did no better than predicting no change, and those with a gap of over 6 eV were about 1.2 eV off. The work and the dipole are unchecked. About a fifth of the library was added after this comparison: most of its magnets, ordered alloys and semimetals, every crystal of over 24 atoms, and those with Pr, Nd or a noble gas.", "properties": {"valence offset": {"bar": "missed, with a mean error in a change of 0.92 eV, against a bar of 0.35 and 1.76 for predicting no change", "least_change_taken_as_resolved": "0.95 eV"}, "conduction offset": {"bar": "missed, with a mean error in a change of 0.70 eV, against a bar of 0.35 and 1.42 for predicting no change", "least_change_taken_as_resolved": "0.95 eV"}}}, "warnings": ["Under this face, CdZnTe₂'s ordered cell has planes with unlike shares of Cd and Zn, where a random alloy's are alike. So its bare levels and the values belong to this ordering and ending, and needn't be the alloy's.", "CdZnTe₂ is a small ordered cell, which stands for a crystal whose mixed atoms are usually disordered. Its gap and band edges may differ from a random one's by a few tenths of an eV.", "Nothing tests how far the two crystals would react in time, or whether this interface could be grown. Other faces, endings or oxygen contents can give very different values."], "caution": "Some of these results are doubtful; see the notes after them.", "substrate": {"formula": "BaO", "space_group": "Fm-3m", "lattice_lengths_A": [5.516, 5.516, 5.516], "face": "(100)", "cells_in_the_ending": 1, "outer_planes_before_relaxing": "BaO, BaO at 2.8 Å", "on_the_relaxed_bare_face": "each element's outermost atom lies at a depth of 0.0 Å for Ba and 0.1 Å for O", "hse06_gap_eV": 3.23, "r2scan_rvv10_gap_without_spin_orbit_coupling_eV": 2.27, "spin_orbit_coupling_included": true, "bare_ionisation_energy_eV": 4.07, "bare_electron_affinity_eV": 0.84}, "film": {"formula": "CdZnTe2", "space_group": "P-4m2", "lattice_lengths_A": [4.431, 4.431, 6.381], "face": "(001)", "cells_in_the_ending": 2, "outer_planes_before_relaxing": "Zn, Te₂ at 1.5 Å", "on_the_relaxed_bare_face": "each element's outermost atom lies at a depth of 0.0 Å for Zn, 0.0 Å for Te and 1.8 Å for Cd", "note": "The lattice lengths are the unstrained crystal's, and the bare levels the strained film's.", "hse06_gap_eV": 1.53, "r2scan_rvv10_gap_without_spin_orbit_coupling_eV": 1.36, "spin_orbit_coupling_included": true, "bare_ionisation_energy_eV": 5.16, "bare_electron_affinity_eV": 3.63}, "fit": "4 cells of CdZnTe₂(001) on 5 of BaO(100), with [010] along [01-3], in 76.1 Å² and 134 atoms; the film is strained by −1.6% and −1.6% in the plane and +1.8% along its normal", "values": {"valence_offset_eV": 1.43, "conduction_offset_eV": -0.26, "work_of_separation_J_per_m2": 0.78, "shortest_distance_across_A": 1.91, "interface_dipole_eV": 2.52, "alignment": "straddling (type I), with the lower conduction edge in CdZnTe₂ and the higher valence edge in CdZnTe₂"}, "standard_errors": {}, "definitions": {"valence_offset_eV": "The film's valence edge less the substrate's.", "conduction_offset_eV": "The film's conduction edge less the substrate's.", "work_of_separation_J_per_m2": "The energy to part the interface into two relaxed slabs, with the film still strained.", "shortest_distance_across_A": "The shortest distance between an atom of the substrate and one of the film.", "interface_dipole_eV": "How far joining raises the film's levels against the substrate's, from where a common vacuum level puts them."}, "search": ["the learned potential PET-MAD, with D3's dispersion, relaxed 32 placings, and has a work of separation of 0.81 J/m² for this one", "BaO ends, before relaxing and in one cell of its face, in BaO, BaO at 2.8 Å", "CdZnTe₂(001) is made neutral by a partly filled outer plane, and ends, before relaxing and in 2 cells of its face, in Zn, Te₂ at 1.5 Å", "CdZnTe₂'s indices are on its ordered cell's axes, and its (001) is the (100) face of its parent zincblende"], "other_endings": [], "bonding": "shortest distance across 1.91 Å (Zn–O, the film's atom first); contacts within 1.17 times their covalent radii and 0.7 Å of both atoms' shortest: Zn–O 2.6 per nm² at 1.91 Å, Te–Ba 7.9 per nm² at 3.40–4.07 Å", "structure": {"cell_A": [[3.901, 7.801, 0.0], [-7.801, 3.901, 0.0], [0.0, 0.0, 56.0]], "symbols": "Ba O Ba O Ba O Ba O Ba O Ba O Ba O Ba O Ba O Ba O Ba O Ba O Ba O Ba O Ba O Ba O Ba O Ba O Ba O Ba O Ba O Ba O Ba O Ba O Ba O Ba O Ba O Ba O Ba O Ba O Ba O Ba O Ba O Ba O Ba O Zn Te Te Cd Cd Te Te Zn Zn Te Te Cd Cd Te Te Zn Zn Te Te Cd Cd Te Te Zn Zn Te Te Cd Cd Te Te Zn Zn Te Te Cd Cd Te Te Zn Zn Te Te Cd Cd Te Te Zn Zn Te Te Cd Cd Te Te Zn Zn Te Te Cd Cd Te Te Zn", "substrate_atoms": 70, "positions_from_the_learned_potential_A": [[-3.9, 7.8, 6.56], [-1.96, 5.84, 6.7], [-1.95, 5.85, 9.29], [-3.91, 7.81, 9.24], [-3.9, 7.8, 12.07], [-1.95, 5.85, 12.07], [-1.95, 5.85, 14.83], [-3.9, 7.8, 14.83], [-3.9, 7.8, 17.59], [-1.95, 5.85, 17.59], [-1.94, 5.94, 20.3], [-3.9, 7.88, 20.44], [-3.71, 3.93, 22.96], [-1.91, 5.95, 22.85], [-3.9, 11.7, 6.56], [-1.96, 9.74, 6.7], [-1.95, 9.76, 9.29], [-0.01, 0.0, 9.24], [-3.9, 11.7, 12.07], [-1.95, 9.75, 12.07], [-1.95, 9.75, 14.83], [-3.9, 11.7, 14.83], [-3.9, 11.7, 17.59], [-1.95, 9.75, 17.59], [-1.99, 9.77, 20.49], [-3.9, 11.63, 20.48], [-3.98, 7.5, 23.4], [-1.81, 9.98, 23.42], [-0.0, 3.9, 6.56], [-5.86, 5.84, 6.7], [-5.85, 5.85, 9.29], [-0.01, 3.9, 9.24], [-0.0, 3.9, 12.07], [-5.85, 5.85, 12.07], [-5.85, 5.85, 14.83], [-0.0, 3.9, 14.83], [-0.0, 3.9, 17.59], [-5.85, 5.85, 17.59], [-5.84, 5.84, 20.31], [0.02, 3.94, 20.32], [0.07, 0.3, 23.38], [-5.87, 5.87, 22.84], [-0.0, 7.8, 6.56], [1.95, 5.84, 6.7], [1.95, 5.85, 9.29], [-0.01, 7.81, 9.24], [-0.0, 7.8, 12.07], [1.95, 5.85, 12.07], [1.95, 5.85, 14.83], [-0.0, 7.8, 14.83], [-0.0, 7.8, 17.59], [1.95, 5.85, 17.59], [1.99, 5.83, 20.47], [0.0, 7.8, 20.48], [-0.15, 3.86, 22.94], [1.84, 5.63, 23.43], [-3.9, 3.9, 6.56], [-1.96, 1.94, 6.7], [-1.95, 1.95, 9.29], [-3.91, 3.9, 9.24], [-3.9, 3.9, 12.07], [-1.95, 1.95, 12.07], [-1.95, 1.95, 14.83], [-3.9, 3.9, 14.83], [-3.9, 3.9, 17.59], [-1.95, 1.95, 17.59], [-1.96, 1.86, 20.29], [-3.92, 3.87, 20.34], [-0.0, 7.8, 23.25], [-1.98, 1.88, 22.84], [-3.0, 6.88, 49.44], [-0.81, 5.79, 49.43], [-3.23, 2.13, 49.42], [-3.96, 9.81, 47.62], [-0.06, 7.85, 47.62], [1.89, 6.88, 45.84], [-2.02, 8.82, 45.84], [-2.99, 6.88, 44.36], [0.91, 4.93, 44.36], [-1.04, 5.9, 42.87], [-2.99, 2.0, 42.87], [-3.97, 9.8, 41.11], [-0.07, 7.85, 41.11], [1.88, 6.88, 39.35], [-2.02, 8.83, 39.35], [-2.99, 6.88, 37.86], [0.91, 4.93, 37.86], [-1.04, 5.9, 36.37], [-2.99, 2.0, 36.37], [-3.97, 9.8, 34.61], [-0.07, 7.85, 34.61], [1.88, 6.88, 32.85], [-2.02, 8.83, 32.85], [-2.99, 6.88, 31.36], [0.91, 4.93, 31.36], [-1.07, 5.82, 29.87], [-2.96, 2.07, 29.87], [-3.98, 9.82, 28.16], [-0.07, 7.84, 28.23], [2.2, 7.61, 26.53], [-2.36, 8.11, 26.56], [1.56, 5.49, 25.3], [-1.05, 1.03, 49.44], [-6.66, 3.84, 49.43], [-5.18, 7.98, 49.42], [-2.01, 3.96, 47.62], [-5.92, 5.9, 47.62], [-3.96, 4.93, 45.84], [-0.07, 2.97, 45.84], [-1.04, 1.02, 44.36], [-4.94, 2.98, 44.36], [-6.89, 3.95, 42.87], [-4.94, 7.85, 42.87], [-2.02, 3.95, 41.11], [-5.92, 5.9, 41.11], [-3.97, 4.93, 39.35], [-0.07, 2.98, 39.35], [-1.04, 1.02, 37.86], [-4.94, 2.98, 37.86], [-6.89, 3.95, 36.37], [-4.94, 7.85, 36.37], [-2.02, 3.95, 34.61], [-5.92, 5.9, 34.61], [-3.97, 4.93, 32.85], [-0.07, 2.98, 32.85], [-1.04, 1.02, 31.36], [-4.94, 2.98, 31.36], [-6.88, 3.98, 29.89], [-4.95, 7.84, 29.9], [-2.01, 3.94, 27.92], [-5.9, 5.9, 28.09], [-4.27, 4.47, 26.27], [0.28, 3.43, 26.29], [-1.59, 10.15, 25.3]], "relaxed_positions_A": [[-3.9, 7.8, 6.56], [-1.96, 5.84, 6.7], [-1.95, 5.85, 9.29], [-3.91, 7.81, 9.24], [-3.9, 7.8, 12.07], [-1.95, 5.85, 12.07], [-1.95, 5.85, 14.83], [-3.9, 7.8, 14.83], [-3.9, 7.8, 17.59], [-1.95, 5.85, 17.59], [-1.94, 5.93, 20.29], [-3.91, 7.88, 20.46], [-3.72, 3.94, 22.96], [-1.9, 5.95, 22.82], [-3.9, 11.7, 6.56], [-1.96, 9.74, 6.7], [-1.95, 9.76, 9.29], [-0.01, 0.0, 9.24], [-3.9, 11.7, 12.07], [-1.95, 9.75, 12.07], [-1.95, 9.75, 14.83], [-3.9, 11.7, 14.83], [-3.9, 11.7, 17.59], [-1.95, 9.75, 17.59], [-1.98, 9.77, 20.48], [-3.89, 11.63, 20.47], [-3.97, 7.52, 23.38], [-1.81, 9.99, 23.4], [-0.0, 3.9, 6.56], [-5.86, 5.84, 6.7], [-5.85, 5.85, 9.29], [-0.01, 3.9, 9.24], [0.0, 3.9, 12.07], [-5.85, 5.85, 12.07], [-5.85, 5.85, 14.83], [0.0, 3.9, 14.83], [0.0, 3.9, 17.59], [-5.85, 5.85, 17.59], [-5.84, 5.85, 20.31], [0.02, 3.94, 20.32], [0.06, 0.28, 23.37], [-5.87, 5.87, 22.82], [-0.0, 7.8, 6.56], [1.95, 5.84, 6.7], [1.95, 5.85, 9.29], [-0.01, 7.81, 9.24], [0.0, 7.8, 12.07], [1.95, 5.85, 12.07], [1.95, 5.85, 14.83], [0.0, 7.8, 14.83], [0.0, 7.8, 17.59], [1.95, 5.85, 17.59], [1.99, 5.83, 20.48], [0.0, 7.8, 20.47], [-0.15, 3.86, 22.94], [1.83, 5.63, 23.42], [-3.9, 3.9, 6.56], [-1.96, 1.94, 6.7], [-1.95, 1.95, 9.29], [-3.91, 3.9, 9.24], [-3.9, 3.9, 12.07], [-1.95, 1.95, 12.07], [-1.95, 1.95, 14.83], [-3.9, 3.9, 14.83], [-3.9, 3.9, 17.59], [-1.95, 1.95, 17.59], [-1.96, 1.87, 20.28], [-3.91, 3.87, 20.34], [-0.01, 7.81, 23.24], [-2.0, 1.87, 22.82], [-3.0, 6.88, 49.46], [-0.81, 5.79, 49.45], [-3.23, 2.13, 49.44], [-3.96, 9.81, 47.64], [-0.06, 7.85, 47.64], [1.89, 6.88, 45.86], [-2.02, 8.82, 45.86], [-2.99, 6.88, 44.38], [0.91, 4.92, 44.38], [-1.04, 5.9, 42.89], [-2.99, 2.0, 42.89], [-3.96, 9.8, 41.14], [-0.06, 7.85, 41.14], [1.89, 6.88, 39.38], [-2.01, 8.83, 39.38], [-2.99, 6.88, 37.89], [0.91, 4.92, 37.89], [-1.04, 5.9, 36.4], [-2.99, 2.0, 36.4], [-3.96, 9.8, 34.64], [-0.06, 7.85, 34.64], [1.89, 6.88, 32.88], [-2.01, 8.83, 32.88], [-2.99, 6.88, 31.39], [0.91, 4.92, 31.39], [-1.07, 5.83, 29.89], [-2.96, 2.07, 29.88], [-3.97, 9.81, 28.17], [-0.06, 7.85, 28.25], [2.21, 7.59, 26.54], [-2.34, 8.11, 26.56], [1.54, 5.48, 25.3], [-1.05, 1.03, 49.46], [-6.66, 3.84, 49.45], [-5.18, 7.98, 49.44], [-2.01, 3.96, 47.64], [-5.91, 5.9, 47.64], [-3.96, 4.93, 45.86], [-0.07, 2.97, 45.86], [-1.04, 1.02, 44.38], [-4.94, 2.97, 44.38], [-6.89, 3.95, 42.89], [-4.94, 7.85, 42.89], [-2.01, 3.95, 41.14], [-5.91, 5.9, 41.14], [-3.96, 4.92, 39.38], [-0.06, 2.97, 39.38], [-1.04, 1.02, 37.89], [-4.94, 2.97, 37.89], [-6.89, 3.95, 36.4], [-4.94, 7.85, 36.4], [-2.01, 3.95, 34.64], [-5.91, 5.9, 34.64], [-3.96, 4.92, 32.88], [-0.06, 2.97, 32.88], [-1.04, 1.02, 31.39], [-4.94, 2.97, 31.39], [-6.88, 3.97, 29.9], [-4.95, 7.83, 29.9], [-2.01, 3.95, 27.97], [-5.91, 5.9, 28.11], [-4.26, 4.49, 26.29], [0.24, 3.4, 26.29], [-1.58, 10.17, 25.29]], "largest_force_eV_per_A": 0.042}, "notes_on_the_results": {"known_limit": "Our DFT code often warns that a k-mesh, which is shifted off Γ, lacks the crystal's symmetry. For 107 bulk crystals with that warning, the HSE06 gaps were within 0.1 eV of VASP's. Its effect on the slabs is untested. ", "warnings": ["CdZnTe₂'s bare levels, and so the dipole, are those of its partly filled plane, and may be far from a real surface's. So may the line-up, where the crystals hardly bond.", "Alone, the slab of CdZnTe₂ has rearranged, moving an atom of Zn by 1.4 Å. Its bare levels are that slab's, and the work is measured against it."]}, "run_times": ["structure search with the learned potential PET-MAD and D3 (134 atoms): 177 s on 16 vCPUs (AMD EPYC).", "r²SCAN+rVV10 potentials and edges of a bulk crystal in our DFT code, 2 runs (2 to 4 atoms): 4 to 5 s each on 16 vCPUs (AMD EPYC).", "HSE06 band edges of a bulk crystal in our DFT code, 2 runs (2 to 4 atoms): 5 to 8 s each on 16 vCPUs (AMD EPYC).", "r²SCAN+rVV10 relaxation of a slab in our DFT code, 3 runs (64 to 134 atoms): 40 to 299 s each on 16 vCPUs (AMD EPYC, Intel Xeon).", "r²SCAN+rVV10 single point of a slab in our DFT code, 3 runs (64 to 134 atoms): 69 to 875 s each on 16 vCPUs (AMD EPYC, Intel Xeon)."]}